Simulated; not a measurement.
{"material": "P6₃/mmc SrIn₂P₂(0001) on I-42m Cu₂CdSiTe₄(110)", "family": "junctions of semiconductors and insulators", "design": {"substrate": "Cu2CdSiTe4", "film": "SrIn2P2", "fit": 1}, "method": "One abrupt interface between two stoichiometric slabs in vacuum, at 0 K, with the film strained to the substrate. Indices are on the axes of each space group's standard setting. Each crystal was relaxed beforehand in r²SCAN+rVV10 in VASP. The learned potential PET-MAD ranked its faces and endings, and with D3 chose the arrangement, and but for magnetic metals and some other magnets set the film's thinning and inner displacements and each slab's far face, which DFT holds as they are. r²SCAN+rVV10 in our DFT code (PAW, 480 eV, dipole correction) relaxed up to 6 Å on each side of the interface, and the same atoms of each slab alone, for up to three pairs of endings. The values are those of the pair with the highest work of separation less the cost of its two cuts, which is the potential's less what the bare slabs gain in DFT. Band edges are those of the unstrained bulk crystals in HSE06, plus any spin–orbit shift from r²SCAN in VASP, lined up by the atoms' potentials in each slab's middle, and followed to the interface along any field there.", "check_against_measurements": {"summary": "The valence offsets were compared with published measurements on 103 pairs, whatever face was measured, and the conduction offsets on 40, many of them derived from measured gaps. They were 0.91 and 0.93 eV off (root mean square). Half of the valence offsets were within 0.38 eV, but 19 missed by over 1 eV, and the worst by 3.9 eV. Sorted afterwards, those with a face that is said to be made neutral by a partly filled plane, or with a warning of a field, did no better than predicting no change, and those with a gap of over 6 eV were about 1.2 eV off. The work and the dipole are unchecked. About a fifth of the library was added after this comparison: most of its magnets, ordered alloys and semimetals, every crystal of over 24 atoms, and those with Pr, Nd or a noble gas.", "properties": {"valence offset": {"bar": "missed, with a mean error in a change of 0.92 eV, against a bar of 0.35 and 1.76 for predicting no change", "least_change_taken_as_resolved": "0.95 eV"}, "conduction offset": {"bar": "missed, with a mean error in a change of 0.70 eV, against a bar of 0.35 and 1.42 for predicting no change", "least_change_taken_as_resolved": "0.95 eV"}}}, "known_limit": "Our DFT code often warns that a k-mesh, which is shifted off Γ, lacks the crystal's symmetry. For 107 bulk crystals with that warning, the HSE06 gaps were within 0.1 eV of VASP's. Its effect on the slabs is untested.", "warnings": ["Nothing tests how far the two crystals would react in time, or whether this interface could be grown. Other faces, endings or oxygen contents can give very different values."], "caution": "Some of these results are doubtful; see the notes after them.", "substrate": {"formula": "Cu2CdSiTe4", "space_group": "I-42m", "lattice_lengths_A": [6.119, 6.119, 11.788], "face": "(110)", "cells_in_the_ending": 1, "outer_planes_before_relaxing": "CuTe, CdSiTe₂ at 2.2 Å (the cut goes through a plane of Cu₂Te₂, and leaves it partly filled, with CuTe)", "on_the_relaxed_bare_face": "each element's outermost atom lies at a depth of 0.0 Å for Te, 0.8 Å for Cu, 2.1 Å for Si and 2.8 Å for Cd", "hse06_gap_eV": 1.14, "r2scan_rvv10_gap_without_spin_orbit_coupling_eV": 0.75, "spin_orbit_coupling_included": true, "bare_ionisation_energy_eV": 5.28, "bare_electron_affinity_eV": 4.14}, "film": {"formula": "SrIn2P2", "space_group": "P6_3/mmc", "lattice_lengths_A": [4.108, 4.108, 17.88], "face": "(0001)", "cells_in_the_ending": 1, "outer_planes_before_relaxing": "In, P at 1.1 Å", "on_the_relaxed_bare_face": "each element's outermost atom lies at a depth of 0.0 Å for In, 1.6 Å for P and 3.6 Å for Sr", "note": "The lattice lengths are the unstrained crystal's, and the bare levels the strained film's.", "hse06_gap_eV": 1.0, "r2scan_rvv10_gap_without_spin_orbit_coupling_eV": 0.78, "spin_orbit_coupling_included": true, "bare_ionisation_energy_eV": 4.54, "bare_electron_affinity_eV": 3.53}, "fit": "7 cells of SrIn₂P₂(0001) on 2 of Cu₂CdSiTe₄(110), with [1-100] along [1-11], in 102.0 Å² and 201 atoms; the film is strained by +3.8% and −3.9% in the plane and +0.2% along its normal", "values": {"valence_offset_eV": 0.13, "conduction_offset_eV": -0.01, "work_of_separation_J_per_m2": 1.0, "shortest_distance_across_A": 2.61, "interface_dipole_eV": -0.62, "alignment": "between types I and II, as the two conduction edges are nearly level"}, "standard_errors": {}, "definitions": {"valence_offset_eV": "The film's valence edge less the substrate's.", "conduction_offset_eV": "The film's conduction edge less the substrate's.", "work_of_separation_J_per_m2": "The energy to part the interface into two relaxed slabs, with the film still strained.", "shortest_distance_across_A": "The shortest distance between an atom of the substrate and one of the film.", "interface_dipole_eV": "How far joining raises the film's levels against the substrate's, from where a common vacuum level puts them."}, "search": ["the learned potential PET-MAD, with D3's dispersion, relaxed 32 placings, and has a work of separation of 1.00 J/m² for this one", "Cu₂CdSiTe₄ ends, before relaxing and in one cell of its face, in CuTe, CdSiTe₂ at 2.2 Å (the cut goes through a plane of Cu₂Te₂, and leaves it partly filled, with CuTe)", "SrIn₂P₂ ends, before relaxing and in one cell of its face, in In, P at 1.1 Å"], "other_endings": [], "bonding": "shortest distance across 2.61 Å (In–Cu, the film's atom first); contacts within 1.17 times their covalent radii and 0.7 Å of both atoms' shortest: In–Cu 3.9 per nm² at 2.61–2.67 Å, In–Te 2.9 per nm² at 2.81–3.07 Å, In–Cd 1.0 per nm² at 3.04 Å", "structure": {"cell_A": [[7.312, 0.0, 0.0], [2.931, 13.952, 0.0], [0.0, 0.0, 64.8]], "symbols": "Cu Te Cd Si Te Te Te Cu Cu Te Cd Si Te Te Te Cu Cu Te Cd Si Te Te Te Cu Cu Te Cd Si Te Te Te Cu Cu Te Cd Si Te Te Te Cu Cu Te Cd Si Te Te Te Cu Cu Te Cd Si Te Te Te Cu Cu Te Cd Si Te Te Te Cu Cu Te Cd Si Te Te Te Cu Cu Te Cd Si Te Te Te Cu Cu Te Cd Si Te Te Te Cu Cu Te Cd Si Te Te Te Cu In P Sr P In In P Sr P In In P Sr P In In P Sr P In In P Sr P In In P Sr P In In P Sr P In In P Sr P In In P Sr P In In P Sr P In In P Sr P In In P Sr P In In P Sr P In In P Sr P In In P Sr P In In P Sr P In In P Sr P In In P Sr P In In P Sr P In In P Sr P In In P Sr P In", "substrate_atoms": 96, "positions_from_the_learned_potential_A": [[4.3, 0.52, 7.41], [6.52, 0.99, 6.6], [3.1, 3.41, 9.41], [7.3, 0.01, 8.71], [2.47, 0.71, 8.99], [5.47, 4.47, 8.54], [6.12, 0.95, 10.79], [6.07, 3.55, 10.87], [6.71, 13.93, 11.08], [1.24, 4.43, 11.22], [7.31, 0.0, 13.17], [2.56, 3.49, 13.17], [5.02, 4.15, 13.17], [2.67, 0.94, 13.17], [1.28, 4.43, 15.16], [3.66, 0.0, 15.34], [6.22, 3.49, 15.34], [6.03, 0.94, 15.51], [2.56, 3.49, 17.5], [7.31, 0.0, 17.5], [2.46, 0.66, 17.5], [5.23, 4.43, 17.5], [6.03, 0.94, 19.49], [6.22, 3.49, 19.66], [3.66, 0.0, 19.66], [1.28, 4.43, 19.84], [7.31, 0.0, 21.83], [2.56, 3.49, 21.83], [5.02, 4.15, 21.83], [2.67, 0.94, 21.83], [1.28, 4.43, 23.81], [3.66, 0.0, 23.99], [6.22, 3.49, 23.99], [6.03, 0.94, 24.17], [2.56, 3.49, 26.15], [7.31, 0.0, 26.15], [2.46, 0.66, 26.15], [5.23, 4.43, 26.15], [5.98, 0.95, 28.17], [6.04, 3.5, 28.41], [3.57, 0.07, 28.4], [1.13, 4.45, 28.34], [6.92, 0.52, 30.92], [2.41, 3.41, 30.24], [4.72, 4.4, 30.48], [2.53, 0.94, 30.59], [8.04, 4.15, 32.02], [5.43, 2.43, 31.94], [2.11, 7.5, 7.41], [4.33, 7.97, 6.6], [8.22, 10.38, 9.41], [5.11, 6.98, 8.71], [7.59, 7.69, 8.99], [3.28, 11.44, 8.54], [3.93, 7.93, 10.79], [3.88, 10.53, 10.87], [1.59, 6.96, 11.08], [6.37, 11.4, 11.22], [5.12, 6.98, 13.17], [7.68, 10.46, 13.17], [2.83, 11.12, 13.17], [7.79, 7.92, 13.17], [6.4, 11.41, 15.16], [8.78, 6.98, 15.34], [4.03, 10.46, 15.34], [3.84, 7.92, 15.51], [7.68, 10.46, 17.5], [5.12, 6.98, 17.5], [7.58, 7.64, 17.5], [3.04, 11.41, 17.5], [3.84, 7.92, 19.49], [4.03, 10.46, 19.66], [8.78, 6.98, 19.66], [6.4, 11.41, 19.84], [5.12, 6.98, 21.83], [7.68, 10.46, 21.83], [2.83, 11.12, 21.83], [7.79, 7.92, 21.83], [6.4, 11.41, 23.81], [8.78, 6.98, 23.99], [4.03, 10.46, 23.99], [3.84, 7.92, 24.17], [7.68, 10.46, 26.15], [5.12, 6.98, 26.15], [7.58, 7.64, 26.15], [3.04, 11.41, 26.15], [3.87, 7.87, 28.21], [4.16, 10.42, 28.28], [8.75, 7.0, 28.37], [6.52, 11.43, 28.42], [5.13, 8.22, 30.81], [8.06, 10.42, 30.18], [3.0, 11.54, 30.27], [8.02, 7.95, 30.65], [6.91, 11.65, 32.02], [4.57, 10.55, 32.0], [2.63, 4.69, 58.2], [8.58, 6.63, 57.0], [3.67, 6.59, 55.07], [2.52, 4.57, 53.08], [8.48, 6.53, 51.95], [8.49, 6.53, 49.17], [2.53, 4.57, 48.04], [3.66, 6.58, 46.08], [8.55, 6.59, 44.13], [2.59, 4.63, 43.0], [2.59, 4.64, 40.22], [8.55, 6.6, 39.08], [3.69, 6.62, 37.11], [2.59, 4.6, 35.3], [8.44, 6.4, 33.99], [6.39, 2.69, 58.2], [5.02, 4.64, 57.0], [7.43, 4.6, 55.07], [6.28, 2.58, 53.08], [4.93, 4.54, 51.95], [4.93, 4.54, 49.17], [6.29, 2.58, 48.04], [7.42, 4.58, 46.08], [5.0, 4.6, 44.13], [6.35, 2.64, 43.0], [6.35, 2.64, 40.22], [4.99, 4.6, 39.08], [7.4, 4.6, 37.15], [6.29, 2.53, 35.35], [4.89, 4.31, 33.93], [9.53, 12.66, 58.2], [5.23, 0.65, 57.0], [0.32, 0.61, 55.07], [9.42, 12.54, 53.08], [5.14, 0.55, 51.95], [5.14, 0.55, 49.17], [9.42, 12.54, 48.04], [0.31, 0.6, 46.08], [5.2, 0.62, 44.13], [9.49, 12.61, 43.0], [9.49, 12.61, 40.22], [5.2, 0.62, 39.08], [0.32, 0.56, 37.15], [9.35, 12.61, 35.16], [5.25, 0.63, 33.76], [2.84, 0.7, 58.2], [1.47, 2.64, 57.0], [3.88, 2.61, 55.07], [2.73, 0.59, 53.08], [1.38, 2.55, 51.95], [1.38, 2.55, 49.17], [2.73, 0.58, 48.04], [3.86, 2.59, 46.08], [1.44, 2.61, 44.13], [2.8, 0.65, 43.0], [2.8, 0.65, 40.22], [1.44, 2.61, 39.08], [3.86, 2.55, 37.14], [2.75, 0.51, 34.9], [1.36, 2.56, 34.29], [2.43, 8.67, 58.2], [8.37, 10.62, 57.0], [3.46, 10.58, 55.07], [2.32, 8.56, 53.08], [8.28, 10.52, 51.95], [8.28, 10.52, 49.17], [2.32, 8.56, 48.04], [3.45, 10.56, 46.08], [8.34, 10.58, 44.13], [2.38, 8.62, 43.0], [2.38, 8.62, 40.22], [8.34, 10.58, 39.08], [3.38, 10.56, 37.14], [2.26, 8.5, 34.93], [8.11, 10.54, 34.29], [5.98, 10.67, 58.2], [4.61, 12.61, 57.0], [7.01, 12.57, 55.07], [5.87, 10.55, 53.08], [4.52, 12.51, 51.95], [4.52, 12.51, 49.17], [5.87, 10.55, 48.04], [7.0, 12.56, 46.08], [4.58, 12.57, 44.13], [5.94, 10.61, 43.0], [5.93, 10.62, 40.22], [4.58, 12.58, 39.08], [6.96, 12.58, 37.11], [5.75, 10.44, 35.43], [4.38, 12.32, 33.96], [6.19, 6.68, 58.2], [4.82, 8.62, 57.0], [7.22, 8.59, 55.07], [6.08, 6.57, 53.08], [4.72, 8.53, 51.95], [4.73, 8.53, 49.17], [6.08, 6.56, 48.04], [7.21, 8.57, 46.08], [4.79, 8.59, 44.13], [6.14, 6.63, 43.0], [6.14, 6.63, 40.22], [4.79, 8.59, 39.08], [7.19, 8.51, 37.13], [5.99, 6.51, 34.87], [4.7, 8.62, 33.76]], "relaxed_positions_A": [[4.3, 0.52, 7.41], [6.52, 0.99, 6.6], [3.1, 3.41, 9.41], [7.3, 0.01, 8.71], [2.47, 0.71, 8.99], [5.47, 4.47, 8.54], [6.12, 0.95, 10.79], [6.07, 3.55, 10.87], [6.71, 13.93, 11.08], [1.24, 4.43, 11.22], [7.31, 0.0, 13.17], [2.56, 3.49, 13.17], [5.02, 4.15, 13.17], [2.67, 0.94, 13.17], [1.28, 4.43, 15.16], [3.66, 0.0, 15.34], [6.22, 3.49, 15.34], [6.03, 0.94, 15.51], [2.56, 3.49, 17.5], [7.31, 0.0, 17.5], [2.46, 0.66, 17.5], [5.23, 4.43, 17.5], [6.03, 0.94, 19.49], [6.22, 3.49, 19.66], [3.66, 0.0, 19.66], [1.28, 4.43, 19.84], [7.31, 0.0, 21.83], [2.56, 3.49, 21.83], [5.02, 4.15, 21.83], [2.67, 0.94, 21.83], [1.28, 4.43, 23.81], [3.66, 0.0, 23.99], [6.22, 3.49, 23.99], [6.03, 0.94, 24.17], [2.56, 3.49, 26.15], [7.31, 0.0, 26.15], [2.46, 0.66, 26.15], [5.23, 4.43, 26.15], [5.96, 0.93, 28.16], [6.06, 3.48, 28.36], [3.55, 0.04, 28.4], [1.13, 4.42, 28.37], [6.88, 0.55, 30.92], [2.43, 3.39, 30.26], [4.75, 4.36, 30.38], [2.51, 0.91, 30.58], [8.03, 4.08, 32.07], [5.52, 2.58, 32.06], [2.11, 7.5, 7.41], [4.33, 7.97, 6.6], [8.22, 10.38, 9.41], [5.11, 6.98, 8.71], [7.59, 7.69, 8.99], [3.28, 11.44, 8.54], [3.93, 7.93, 10.79], [3.88, 10.53, 10.87], [1.59, 6.96, 11.08], [6.37, 11.4, 11.22], [5.12, 6.98, 13.17], [7.68, 10.46, 13.17], [2.83, 11.12, 13.17], [7.79, 7.92, 13.17], [6.4, 11.41, 15.16], [8.78, 6.98, 15.34], [4.03, 10.46, 15.34], [3.84, 7.92, 15.51], [7.68, 10.46, 17.5], [5.12, 6.98, 17.5], [7.58, 7.64, 17.5], [3.04, 11.41, 17.5], [3.84, 7.92, 19.49], [4.03, 10.46, 19.66], [8.78, 6.98, 19.66], [6.4, 11.41, 19.84], [5.12, 6.98, 21.83], [7.68, 10.46, 21.83], [2.83, 11.12, 21.83], [7.79, 7.92, 21.83], [6.4, 11.41, 23.81], [8.78, 6.98, 23.99], [4.03, 10.46, 23.99], [3.84, 7.92, 24.17], [7.68, 10.46, 26.15], [5.12, 6.98, 26.15], [7.58, 7.64, 26.15], [3.04, 11.41, 26.15], [3.87, 7.85, 28.23], [4.18, 10.38, 28.22], [8.73, 6.97, 28.36], [6.52, 11.4, 28.43], [5.14, 8.35, 30.85], [8.1, 10.42, 30.19], [3.07, 11.51, 30.25], [8.02, 7.94, 30.62], [6.9, 11.62, 32.02], [4.53, 10.6, 32.09], [2.63, 4.66, 58.28], [8.57, 6.61, 57.07], [3.66, 6.57, 55.14], [2.52, 4.55, 53.16], [8.48, 6.51, 52.02], [8.48, 6.51, 49.24], [2.52, 4.55, 48.11], [3.65, 6.55, 46.15], [8.54, 6.57, 44.2], [2.58, 4.61, 43.07], [2.58, 4.61, 40.29], [8.54, 6.57, 39.15], [3.68, 6.6, 37.17], [2.58, 4.56, 35.38], [8.42, 6.36, 34.1], [6.39, 2.67, 58.28], [5.02, 4.61, 57.07], [7.42, 4.58, 55.14], [6.28, 2.56, 53.16], [4.93, 4.52, 52.02], [4.93, 4.52, 49.24], [6.28, 2.55, 48.11], [7.41, 4.56, 46.15], [4.99, 4.58, 44.2], [6.34, 2.62, 43.07], [6.34, 2.62, 40.29], [4.99, 4.58, 39.15], [7.39, 4.58, 37.22], [6.31, 2.49, 35.48], [4.9, 4.28, 34.02], [9.53, 12.64, 58.28], [5.23, 0.63, 57.07], [0.32, 0.59, 55.14], [9.42, 12.52, 53.16], [5.13, 0.53, 52.02], [5.14, 0.53, 49.24], [9.42, 12.52, 48.11], [0.31, 0.58, 46.15], [5.2, 0.59, 44.2], [9.48, 12.58, 43.07], [9.48, 12.59, 40.29], [5.2, 0.6, 39.15], [0.31, 0.53, 37.24], [9.31, 12.6, 35.24], [5.25, 0.66, 33.83], [2.84, 0.68, 58.28], [1.47, 2.62, 57.07], [3.87, 2.58, 55.14], [2.73, 0.56, 53.16], [1.37, 2.52, 52.02], [1.38, 2.52, 49.24], [2.73, 0.56, 48.11], [3.86, 2.57, 46.15], [1.44, 2.58, 44.2], [2.79, 0.62, 43.07], [2.79, 0.63, 40.29], [1.44, 2.59, 39.15], [3.86, 2.53, 37.22], [2.75, 0.49, 34.98], [1.35, 2.53, 34.37], [2.42, 8.65, 58.28], [8.36, 10.59, 57.07], [3.46, 10.56, 55.14], [2.31, 8.54, 53.16], [8.27, 10.5, 52.02], [8.27, 10.49, 49.24], [2.31, 8.53, 48.11], [3.44, 10.54, 46.15], [8.34, 10.56, 44.2], [2.38, 8.6, 43.07], [2.38, 8.6, 40.29], [8.33, 10.56, 39.15], [3.37, 10.53, 37.21], [2.24, 8.49, 34.99], [8.11, 10.54, 34.32], [5.97, 10.64, 58.28], [4.6, 12.59, 57.07], [7.01, 12.55, 55.14], [5.86, 10.53, 53.16], [4.51, 12.49, 52.02], [4.51, 12.49, 49.24], [5.87, 10.53, 48.11], [7.0, 12.53, 46.15], [4.58, 12.55, 44.2], [5.93, 10.59, 43.07], [5.93, 10.59, 40.29], [4.57, 12.55, 39.15], [6.94, 12.56, 37.18], [5.77, 10.43, 35.5], [4.36, 12.32, 34.05], [6.18, 6.66, 58.28], [4.81, 8.6, 57.07], [7.22, 8.56, 55.14], [6.07, 6.54, 53.16], [4.72, 8.5, 52.02], [4.72, 8.5, 49.24], [6.07, 6.54, 48.11], [7.2, 8.55, 46.15], [4.78, 8.56, 44.2], [6.14, 6.6, 43.07], [6.14, 6.61, 40.29], [4.78, 8.57, 39.15], [7.17, 8.49, 37.2], [5.97, 6.5, 34.96], [4.69, 8.63, 33.85]], "largest_force_eV_per_A": 0.065}, "notes_on_the_results": {"warnings": ["Cu₂CdSiTe₄'s bare levels, and so the dipole, are those of its partly filled plane, and may be far from a real surface's. So may the line-up, where the crystals hardly bond.", "Alone, the slab of SrIn₂P₂ carries a field, by which its bare levels were moved 0.12 eV.", "Alone, the slab of SrIn₂P₂ has states deep in its gap, as a face that isn't fully reconstructed does. Its bare levels, the dipole and the work may therefore be far from a real surface's, and so may the line-up where the crystals hardly bond.", "The joined cell has next to no gap in r²SCAN, so the offsets depend on how the states there are filled.", "The joined cell has rearranged, moving an atom of Cd in Cu₂CdSiTe₄ by 1.4 Å, and another search could end elsewhere."]}, "run_times": ["structure search with the learned potential PET-MAD and D3 (201 atoms): 258 s on 16 vCPUs (AMD EPYC).", "r²SCAN+rVV10 potentials and edges of a bulk crystal in our DFT code, 2 runs (8 to 10 atoms): 7 to 8 s each on 16 vCPUs (AMD EPYC, Intel Xeon).", "HSE06 band edges of a bulk crystal in our DFT code, 2 runs (8 to 10 atoms): 7 to 15 s each on 16 vCPUs (AMD EPYC).", "r²SCAN+rVV10 relaxation of a slab in our DFT code, 3 runs (96 to 201 atoms): 204 to 1,310 s each on 16 vCPUs (Intel Xeon).", "r²SCAN+rVV10 single point of a slab in our DFT code (201 atoms): 338 s on 60 vCPUs (Intel Xeon).", "r²SCAN+rVV10 single point of a slab in our DFT code, 2 runs (96 to 105 atoms): 120 to 144 s each on 16 vCPUs (AMD EPYC, Intel Xeon)."]}